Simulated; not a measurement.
{"material": "Fm-3m Co₂MnGa(111) on I-42m Ag₂BaGeS₄(100)", "family": "metals on semiconductors and insulators", "design": {"substrate": "Ag2BaGeS4", "film": "Co2MnGa", "fit": 1}, "method": "Our DFT code. r²SCAN+rVV10 with PAW at 480 eV and a dipole correction, on two stoichiometric slabs that meet at one interface, in vacuum. A metal's slab is about 12 Å thick, and another's about 18 to 22 Å, or less in the densest crystals. The learned potential PET-MAD, with D3, thins the strained film, relaxes each slab's far face, and searches the placings of a few stored endings. It moves a magnetic metal, and some other magnets, only as a whole, and those thin as a usual metal does. For up to three pairs of endings, DFT then relaxes up to 6 Å on each side of the interface, with the rest of the film rigid, and the same atoms of each slab alone. The values are those of the pair with the highest work of separation less the cost of its two cuts, which is the potential's less what the bare slabs gain in DFT. Band edges are the unstrained bulk crystals' in HSE06, plus spin–orbit shifts from r²SCAN in VASP where an element is as heavy as Cu (in a magnet, only with Se, Br, Te or I). They are lined up by the atoms' potentials in each slab's middle, and followed to the interface along any field there. Where a metal's carriers enter r²SCAN's own bands, they are read just behind the relaxed atoms. The crystals were relaxed once beforehand in VASP's r²SCAN+rVV10, and PET-MAD ranked their faces.", "check_against_measurements": {"summary": "The barriers were compared with published measurements on 249 pairs, whatever face was measured and with a pair's two barriers related by its measured gap, and were 0.45 eV off for electrons and 0.53 for holes (root mean square), with the largest misses on wide gaps. Their differences between two substrates under one metal beat predicting none, though for electrons only narrowly without the gaps of over 5 eV, but those between two metals on one substrate didn't: they were 0.44 eV off against 0.38, though 70% of those measured at 0.2 eV or more had the right sign. The works were compared with those of 62 pairs, mostly from liquid drops on ceramics or glass and then raised by 28% (the median by which the solid metals' calculated surface energies exceed their liquids' measured surface tensions), and were 0.76 J/m² too high on average, most of all on nitrides, SiC and diamond, and their differences were worse than predicting none (1.04 against 0.54 J/m²). The dipole is unchecked. Where two metals' barriers were calculated to differ by 0.65 eV or more, the measured difference was typically a third of that, so a ranking of metals is the calculation's, and may not hold in real contacts. The 25 electron barriers that were calculated at 0.6 eV or less, with 1.5 eV or more for holes, were 0.5 eV too low on average. About a fifth of the library was added after this comparison: most of its magnets, ordered alloys and semimetals, every crystal of over 24 atoms, and those with Pr, Nd or a noble gas. Eleven electron barriers with those metals, seven of them Cr's, were then 0.77 eV off, or 0.43 without Cr on BN, which was 2.2 eV too low. Three more were stopped unfinished.", "properties": {"electron barrier": {"bar": "missed, with an error in a change of substrate of 0.63 eV, against a bar of 0.40 and 1.31 for predicting no change", "least_change_taken_as_resolved": "0.65 eV"}, "hole barrier": {"bar": "missed, with an error in a change of substrate of 0.80 eV, against a bar of 0.40 and 1.71 for predicting no change", "least_change_taken_as_resolved": "0.8 eV"}}, "failed": {"a barrier's change between two metals on one substrate": "an error of 0.44 eV, against a bar of 0.40 and 0.38 for predicting no change", "work of separation": "an error in a change of 1.04 J/m², against a bar of 0.45 and 0.54 for predicting no change"}}, "known_limit": "Against measurements of liquid metals on crystals with a gap, this method's works of separation did worse than predicting no change. They are those of ideal, clean faces, and can be many times the measured ones, above all on diamond, SiC and nitrides. Our DFT code often warns that a k-mesh, which is shifted off Γ, lacks the crystal's symmetry. For 107 bulk crystals with that warning, the HSE06 gaps were within 0.1 eV of VASP's. Its effect on the slabs is untested.", "no_result": "The electrons did not reach self-consistency.", "run_times": ["structure search with the learned potential PET-MAD and D3 (120 atoms): 272 s on 16 vCPUs (AMD EPYC).", "r²SCAN+rVV10 potentials and edges of a bulk crystal in our DFT code (8 atoms): 5 s on 16 vCPUs (AMD EPYC).", "HSE06 band edges of a bulk crystal in our DFT code (8 atoms): 12 s on 16 vCPUs (AMD EPYC).", "r²SCAN+rVV10 relaxation of a slab in our DFT code (120 atoms): 8,011 s on 60 vCPUs (Intel Xeon).", "r²SCAN+rVV10 relaxation of a slab in our DFT code, with no result: 31,671 s on 16 vCPUs (Intel Xeon).", "r²SCAN+rVV10 relaxation of a slab in our DFT code, 6 runs (56 to 120 atoms): 33 to 6,226 s each on 16 vCPUs (AMD EPYC, Intel Xeon).", "r²SCAN+rVV10 single point of a slab in our DFT code, 3 runs (56 to 64 atoms): 110 to 1,054 s each on 16 vCPUs (AMD EPYC, Intel Xeon).", "r²SCAN+rVV10 single point of a slab in our DFT code (120 atoms): 1,027 s on 60 vCPUs (AMD EPYC).", "r²SCAN+rVV10 relaxation of a slab in our DFT code, with no result as it passed its time limit: 36,004 s on 16 vCPUs (Intel Xeon)."]}